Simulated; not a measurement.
{"formula": "Y4GeSi3", "space_group": "Pmm2", "property": "plasma frequency and Fermi velocity", "method": {"name": "r²SCAN", "program": "The DFT code and BoltzTraP2 26.3.1", "known_error": "In our tests on 28 metals, its plasma frequencies missed the measured ones by 13% in the median and were mostly too high, most of all in the magnets Fe and FeSn, at 1.7 and 2.6 times the measured."}, "notes": ["BoltzTraP2 interpolated the bands from 216 irreducible k-points. The sums over the Fermi surface are at 300 K, without spin–orbit coupling. The plasma frequency is Drude's, unscreened. All electrons are taken to have one mean free path λ, which isn't calculated. Correlations that make electrons heavier are left out."], "values": {"plasma_frequency_eV": 3.76, "rms_fermi_velocity_1e5_m_per_s": 5.09, "resistivity_times_mean_free_path_1e-16_ohm_m2": 18.4, "lowest_plasma_frequency_eV": 1.82, "highest_plasma_frequency_eV": 5.57, "resistivity_times_mean_free_path_along_best_axis_1e-16_ohm_m2": 8.21, "resistivity_times_mean_free_path_along_worst_axis_1e-16_ohm_m2": 71.4}, "structure": {"cell": {"a": 3.865, "b": 4.291, "c": 10.597}, "sites": [["Y", "1a", 0, 0, 0], ["Y", "1b", 0, 0.5, 0.497], ["Y", "1c", 0.5, 0, 0.2782], ["Y", "1d", 0.5, 0.5, 0.7791], ["Ge", "1a", 0, 0, 0.718], ["Si", "1b", 0, 0.5, 0.2137], ["Si", "1c", 0.5, 0, 0.558], ["Si", "1d", 0.5, 0.5, 0.0622]], "relaxed_in": "r²SCAN", "starting_structure": "a guess, made by putting other elements into another crystal's structure, and relaxing or resizing it with learned potentials"}, "ground_state": {"method": "r²SCAN", "program": "dft", "energy_above_hull_meV_per_atom": 5, "magnetic_order": "none"}, "notes_on_the_results": {"notes": ["The plasma frequency is 5.57 eV along a, 2.83 along c and 1.82 along b, with a root mean square of 3.76. On their own k-mesh, these sums have 0.46 states per eV and atom at the Fermi level.", "The resistivity times λ is 8.21 × 10⁻¹⁶ Ω m² along a, 36.1 along c and 71.4 along b, with a harmonic mean of 18.4."]}, "run_times": {"this_property": ["r²SCAN single point with band energies (8 atoms, 270 k-points, bands at 90 k-points): 20 s on 4 vCPUs (AMD EPYC).", "r²SCAN single point with band energies, 2 runs (8 atoms, 270 k-points): 11 s (bands at 216 k-points) and 12 s (bands at 320 k-points) on 16 vCPUs (AMD EPYC).", "BoltzTraP2, band interpolation and Boltzmann transport, 2 runs (8 atoms, 5 bands): 4 s (90 irreducible k-points) and 4 s (216 irreducible k-points) on 4 vCPUs (AMD EPYC).", "Together these used 8.0 vCPU-minutes."]}}